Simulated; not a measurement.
{"material": "Fm-3m Co(100) on P4₂/nmc HfO₂(001)", "family": "metals on semiconductors and insulators", "design": {"substrate": "HfO2 P4_2/nmc", "film": "Co Fm-3m", "fit": 1}, "method": "One abrupt interface between two stoichiometric slabs in vacuum, at 0 K, with the film strained to the substrate. Indices are on the axes of each space group's standard setting. Each crystal was relaxed beforehand in r²SCAN+rVV10 in VASP. The learned potential PET-MAD ranked its faces and endings, and with D3 chose the arrangement, and but for magnetic metals and some other magnets set the film's thinning and inner displacements and each slab's far face, which DFT holds as they are. r²SCAN+rVV10 in our DFT code (PAW, 480 eV, dipole correction) relaxed up to 6 Å on each side of the interface, and the same atoms of each slab alone, for up to three pairs of endings. The values are those of the pair with the highest work of separation less the cost of its two cuts, which is the potential's less what the bare slabs gain in DFT. Band edges are those of the unstrained bulk crystals in HSE06, plus any spin–orbit shift from r²SCAN in VASP, lined up by the atoms' potentials in each slab's middle, and followed to the interface along any field there.", "check_against_measurements": {"summary": "The barriers were compared with published measurements on 249 pairs, whatever face was measured and with a pair's two barriers related by its measured gap, and were 0.45 eV off for electrons and 0.53 for holes (root mean square), with the largest misses on wide gaps. Their differences between two substrates under one metal beat predicting none, though for electrons only narrowly without the gaps of over 5 eV, but those between two metals on one substrate didn't: they were 0.44 eV off against 0.38, though 70% of those measured at 0.2 eV or more had the right sign. The works were compared with those of 62 pairs, mostly from liquid drops on ceramics or glass and then raised by 28% (the median by which the solid metals' calculated surface energies exceed their liquids' measured surface tensions), and were 0.76 J/m² too high on average, most of all on nitrides, SiC and diamond, and their differences were worse than predicting none (1.04 against 0.54 J/m²). The dipole is unchecked. Where two metals' barriers were calculated to differ by 0.65 eV or more, the measured difference was typically a third of that, so a ranking of metals is the calculation's, and may not hold in real contacts. The 25 electron barriers that were calculated at 0.6 eV or less, with 1.5 eV or more for holes, were 0.5 eV too low on average. About a fifth of the library was added after this comparison: most of its magnets, ordered alloys and semimetals, every crystal of over 24 atoms, and those with Pr, Nd or a noble gas. Eleven electron barriers with those metals, seven of them Cr's, were then 0.77 eV off, or 0.43 without Cr on BN, which was 2.2 eV too low. Three more were stopped unfinished.", "properties": {"electron barrier": {"bar": "missed, with an error in a change of substrate of 0.63 eV, against a bar of 0.40 and 1.31 for predicting no change", "least_change_taken_as_resolved": "0.65 eV"}, "hole barrier": {"bar": "missed, with an error in a change of substrate of 0.80 eV, against a bar of 0.40 and 1.71 for predicting no change", "least_change_taken_as_resolved": "0.8 eV"}}, "failed": {"a barrier's change between two metals on one substrate": "an error of 0.44 eV, against a bar of 0.40 and 0.38 for predicting no change", "work of separation": "an error in a change of 1.04 J/m², against a bar of 0.45 and 0.54 for predicting no change"}}, "warnings": ["Nothing tests how far the two crystals would react in time, or whether this interface could be grown. Other faces, endings or oxygen contents can give very different values."], "caution": "Some of these results are doubtful; see the notes after them.", "substrate": {"formula": "HfO2", "space_group": "P4_2/nmc", "lattice_lengths_A": [3.564, 3.564, 5.152], "face": "(001)", "cells_in_the_ending": 1, "outer_planes_before_relaxing": "O, Hf at 1.0 Å, O at 2.1 Å, O at 2.6 Å", "on_the_relaxed_bare_face": "each element's outermost atom lies at a depth of 0.0 Å for O and 0.9 Å for Hf", "hse06_gap_eV": 6.3, "r2scan_rvv10_gap_without_spin_orbit_coupling_eV": 5.16, "spin_orbit_coupling_included": true, "bare_ionisation_energy_eV": 9.07, "bare_electron_affinity_eV": 2.77}, "film": {"formula": "Co", "space_group": "Fm-3m", "lattice_lengths_A": [3.502, 3.502, 3.502], "face": "(100)", "cells_in_the_ending": 1, "outer_planes_before_relaxing": "Co, Co at 1.8 Å", "note": "The lattice lengths are the unstrained crystal's, and the bare levels the strained film's.", "bare_work_function_eV": 4.42}, "fit": "2 cells of Co(100) on 1 of HfO₂(001), with [010] along [100], in 12.7 Å² and 35 atoms; the film is strained by +1.8% and +1.8% in the plane and −1.9% along its normal", "values": {"electron_barrier_eV": 1.83, "hole_barrier_eV": 4.47, "work_of_separation_J_per_m2": 1.61, "shortest_distance_across_A": 2.05, "interface_dipole_eV": -0.18}, "standard_errors": {}, "definitions": {"electron_barrier_eV": "The substrate's conduction edge less the Fermi level.", "hole_barrier_eV": "The Fermi level less the substrate's valence edge.", "work_of_separation_J_per_m2": "The energy to part the interface into two relaxed slabs, with the film still strained.", "shortest_distance_across_A": "The shortest distance between an atom of the substrate and one of the film.", "interface_dipole_eV": "How far joining raises the film's levels against the substrate's, from where a common vacuum level puts them."}, "search": ["the learned potential PET-MAD, with D3's dispersion, relaxed 32 placings, and has a work of separation of 2.07 J/m² for this one", "HfO₂ ends, before relaxing and in one cell of its face, in O, Hf at 1.0 Å, O at 2.1 Å, O at 2.6 Å", "the potential has no spin, and was given Ni in place of Co", "in the search, ferromagnetic Co kept its bulk's structure throughout"], "other_endings": [], "bonding": "shortest distance across 2.05 Å (Co–O, the film's atom first); contacts within 1.17 times their covalent radii and 0.7 Å of both atoms' shortest: Co–O 15.7 per nm² at 2.05–2.07 Å", "structure": {"cell_A": [[3.564, 0.0, 0.0], [0.0, 3.564, 0.0], [0.0, 0.0, 43.2]], "symbols": "O Hf O O Hf O O Hf O O Hf O O Hf O O Hf O O Hf O Co Co Co Co Co Co Co Co Co Co Co Co Co Co", "substrate_atoms": 21, "positions_from_the_learned_potential_A": [[1.76, 0.01, 6.95], [1.76, 1.79, 7.89], [3.54, 1.79, 8.82], [1.76, 0.01, 9.56], [3.54, 0.0, 10.53], [3.56, 1.78, 11.53], [1.78, 0.0, 12.13], [1.78, 1.78, 13.14], [0.0, 1.78, 14.18], [1.78, 0.0, 14.68], [0.0, 0.0, 15.72], [0.0, 1.78, 16.75], [1.78, 0.0, 17.25], [1.78, 1.78, 18.29], [3.56, 1.75, 19.35], [1.79, 3.53, 19.89], [3.56, 3.55, 20.87], [0.08, 1.76, 21.92], [1.88, 3.55, 22.53], [1.84, 1.77, 23.46], [0.06, 1.9, 24.48], [0.95, 1.02, 36.25], [0.95, 2.8, 34.54], [0.95, 1.02, 32.82], [0.95, 2.8, 31.1], [0.95, 1.02, 29.38], [0.95, 2.8, 27.67], [0.95, 1.02, 25.95], [2.73, 2.8, 36.25], [2.73, 1.02, 34.54], [2.73, 2.8, 32.82], [2.73, 1.02, 31.1], [2.73, 2.8, 29.38], [2.73, 1.02, 27.67], [2.73, 2.8, 25.95]], "relaxed_positions_A": [[1.76, 0.01, 6.95], [1.76, 1.79, 7.89], [3.54, 1.79, 8.82], [1.76, 0.01, 9.56], [3.54, 0.0, 10.53], [3.56, 1.78, 11.53], [1.78, 0.0, 12.13], [1.78, 1.78, 13.14], [0.0, 1.78, 14.18], [1.78, 0.0, 14.68], [0.0, 0.0, 15.72], [0.0, 1.78, 16.75], [1.78, 0.0, 17.25], [1.78, 1.78, 18.29], [3.57, 1.77, 19.31], [1.79, 3.55, 19.87], [3.57, 3.57, 20.88], [0.06, 1.79, 21.87], [1.85, 3.58, 22.52], [1.84, 1.8, 23.47], [0.06, 1.87, 24.43], [0.95, 1.01, 36.31], [0.95, 2.79, 34.59], [0.95, 1.01, 32.88], [0.95, 2.79, 31.16], [0.94, 1.01, 29.45], [0.97, 2.8, 27.73], [0.93, 1.01, 26.08], [2.73, 2.79, 36.31], [2.73, 1.01, 34.59], [2.73, 2.79, 32.88], [2.73, 1.01, 31.16], [2.74, 2.78, 29.45], [2.71, 0.99, 27.73], [2.75, 2.77, 26.07]], "largest_force_eV_per_A": 0.07}, "notes_on_the_results": {"known_limit": "Against measurements of liquid metals on crystals with a gap, this method's works of separation did worse than predicting no change. They are those of ideal, clean faces, and can be many times the measured ones, above all on diamond, SiC and nitrides. "}, "run_times": ["structure search with the learned potential PET-MAD and D3 (35 atoms): 119 s on 16 vCPUs (AMD EPYC).", "r²SCAN+rVV10 potentials and edges of a bulk crystal in our DFT code (6 atoms): 4 s on 16 vCPUs (AMD EPYC).", "HSE06 band edges of a bulk crystal in our DFT code (6 atoms): 7 s on 16 vCPUs (AMD EPYC).", "r²SCAN+rVV10 relaxation of a slab in our DFT code, 3 runs (14 to 35 atoms): 26 to 623 s each on 16 vCPUs (AMD EPYC).", "r²SCAN+rVV10 single point of a slab in our DFT code, 3 runs (14 to 35 atoms): 11 to 238 s each on 16 vCPUs (AMD EPYC)."]}